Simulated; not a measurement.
{"formula": "NaRe2O2F6", "space_group": "C2/m", "property": "Bader charges", "method": {"name": "r²SCAN, with Bader's analysis of the density", "program": "our DFT code", "known_error": "In our tests on over 100 crystals, our DFT code's and VASP's mean charges of an element differed by 0.01 e in the median, and by about 0.3 e at most, in perchlorates, where our DFT code's match a calculation with all the electrons."}, "notes": ["Sites are numbered by element in the order of the structure's list, and are given only where an element's atoms differ by 0.05 e or more.", "A Bader charge is not an oxidation state: in a salt it's usually smaller, and in an alloy it also counts how the atoms share the space.", "Our own script averages the atoms' charges, and gives any maximum of the density on a bond between two like atoms of a non-metal or metalloid to those atoms.", "Electrons between the atoms, as in an electride, count as an atom's unless the density has a maximum there.", "The values leave out spin–orbit coupling."], "structure": {"cell": {"a": 11.131, "b": 3.707, "c": 8.787, "beta": 123.66}, "sites": [["Na", "2a", 0, 0, 0], ["Re", "4i", 0.4357, 0, 0.3268], ["O", "4i", 0.065, 0, 0.6772], ["F", "4i", 0.2373, 0, 0.1306], ["F", "4i", 0.3465, 0, 0.4772], ["F", "4i", 0.5036, 0, 0.1664]], "relaxed_in": "r²SCAN", "starting_structure": "a guess, made by putting other elements into another crystal's structure, and relaxing or resizing it with learned potentials"}, "values": {"mean_charges_e": {"Na": 0.92, "Re": 2.5, "O": -0.98, "F": -0.66}, "charges_of_unlike_sites_e": {"F1": -0.66, "F2": -0.63, "F3": -0.69}, "mean_basin_volumes_Å3": {"Na": 8.4, "Re": 10.3, "O": 13.1, "F": 15.5}}, "ground_state": {"method": "r²SCAN", "program": "our DFT code", "energy_above_hull_meV_per_atom": 5, "magnetic_order": "none"}, "run_times": {"this_property": ["Our DFT code, r²SCAN single point with Bader charges (11 atoms, 675 k-points, spin-polarised): 77 s on 16 vCPUs (Intel Xeon)."]}}